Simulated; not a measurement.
{"formula": "LiTl2GdCl6", "space_group": "P-1", "property": "magnetic ordering temperature, exchange couplings and magnons", "method": {"name": "r²SCAN+rVV10 fit to collinear orders' energies, with a classical Monte Carlo", "program": "The DFT code and UppASD 6.0.2", "known_error": "Our tests had too few crystals with such spins to give its error."}, "notes": ["These values belong to the calculated collinear order, which may well not be the real one, and another order would have others.", "The couplings are from the energies of collinear orders, with the relaxed crystal held. 15 runs were made, in cells of up to 40 atoms. The k-meshes have 12 to 24 points.", "The values leave out spin–orbit coupling.", "The remaining notes are on the crystal's structure and ground state.", "Without spin–orbit coupling, the gap in r²SCAN+rVV10 of a halide of Tl or Pb is typically about 10% too narrow.", "With spin–orbit coupling a gap in r²SCAN+rVV10 is usually too narrow, so it needn't be nearer the real one than the gap without.", "r²SCAN+rVV10 can choose the wrong magnetic order, or give one to a crystal that really has none."], "caution": "The crystal's structure or ground state is in some doubt; see the notes after the results.", "structure": {"cell": {"a": 7.249, "b": 7.247, "c": 7.092, "alpha": 119.07, "beta": 119, "gamma": 58.57}, "sites": [["Li", "1h", 0.5, 0.5, 0.5], ["Tl", "2i", 0.2461, 0.2538, 0.744], ["Gd", "1a", 0, 0, 0], ["Cl", "2i", 0.2003, 0.8009, 0.3154], ["Cl", "2i", 0.242, 0.2634, 0.2616], ["Cl", "2i", 0.3224, 0.6928, 0.8077]], "relaxed_in": "r²SCAN+rVV10", "starting_structure": "a guess, made by putting other elements into another crystal's structure, and relaxing or resizing it with learned potentials"}, "values": {"curie_temperature_K": null}, "ground_state": {"method": "r²SCAN+rVV10", "program": "dft", "energy_above_hull_meV_per_atom": 29, "magnetic_order": "ferromagnetic", "kind_of_order_is_decided_in_this_method": false}, "notes_on_the_results": {"notes": ["They are fitted to E = −Σ J e·e over pairs of unit vectors, so a positive J favours parallel spins. There are 6 couplings, out to 7.3 Å, which take in those of longer bonds. The fit misses the energies by 0.00 meV per spin, where those energies span 0.04 meV per spin. The spins are Gd 7.0 μB, by the orders' net moments.", "No coupling reaches 0.01 meV, so its spins are as good as free, and there are no values.", "The remaining notes are on the crystal's structure and ground state.", "The crystal's relaxation began in space group P-1 with 20 atoms in the primitive cell, and ended within 0.03 Å of a smaller cell in that group.", "The magnetic order is undecided, since the lowest states are too close to rank with confidence. The spins lie 7.1 Å or more apart and hardly couple, so they would be paramagnetic at all but the lowest temperatures."]}, "run_times": {"this_property": ["r²SCAN+rVV10 single point, 15 runs (spin-polarised): from 14 s (20 atoms, 24 k-points) to 35 s (40 atoms, 12 k-points) on 16 vCPUs (Intel Xeon), summing to 6.3 min."]}}